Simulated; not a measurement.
{"film": "amorphous In–Ga–Zn oxide (In:Ga:Zn = 4:1:1)", "defect": "one H in an oxygen vacancy", "series": "Single H atoms in oxygen vacancies in amorphous In–Ga–Zn oxide (In:Ga:Zn = 4:1:1), from site to site", "method": "Plane-wave PAW DFT in our DFT code, at the one k-point (¼, ¼, ¼) and at the film's own fixed lattice. r²SCAN found the structures, with the middle of a smooth cutoff at 330 eV in the searches and then at 540 eV. HSE06, DD-PBE0 and HISS are single points at those structures, at 510 eV. DD-PBE0 has 1/ε∞ = 0.257 of exact exchange, by the film's calculated ε∞, and HISS is a double range-separated hybrid. An even number of electrons was relaxed without spin, and then tested for a lower magnetic state in r²SCAN, but in the hybrids only at saddles with a narrow gap. \"HSE06, relaxed\" is no single point, but has each structure converged again in HSE06. At each charge DFT relaxed starting structures about the site, and for a full shell that stayed there a learned potential proposed more. The lowest form at the site was taken, which needn't be the lowest in the cell. Where hops were searched, it then settled, step by step, into any lower minimum that it reaches with its electrons kept, either over less than 0.2 eV or, if that minimum is no hop away, by a way no higher than its lowest hop. Values are for the settled form unless they say otherwise. Only forms with the H on metal were searched, and a hydroxyl beside trapped electrons may lie lower. Further electrons count as the defect's if a metal within 4.2 Å of the H has a good share of them, so their trap may be a new bond beside it. Some starts at −1 moved metals or an O by 1 to 3 Å to make room for one, and how fast such a form arises is unknown. The learned potential followed up only the first round of those starts, and only where that gave a new or lower form. A hop moves an O or H by over 1.5 Å to another site, or changes what an H is bonded to. It keeps any trapped electrons at every minimum and saddle on its way, and in r²SCAN has a barrier back of at least 0.15 eV. Its barrier is r²SCAN's highest saddle over the start, with no zero-point energy or correction for images. Where it has several, those within 0.1 eV of that one were tested too, and some lower ones, as where its prefactor is large. Its rate adds the waiting time over any of them that lengthens the wait by a quarter or more in some method. An untested one may still be the slowest. A rate is along that one way, and counts no time in any minimum but the start. A hop's end may fall further. A single hop may be undone, so these aren't the activation energies of diffusion. Climbing-image nudged elastic bands (NEBs) ran towards the likeliest neighbouring minima. A saddle was sought at each hump, and any that converged was relaxed down both sides, until saddles, or NEBs with no hump, joined the two ends, or a few rounds had run. The lowest hops found are given, with each sort of end in turn. Rates are from harmonic transition-state theory with quantum modes and no thermal expansion, times Skodje and Truhlar's tunnelling factor for a parabolic barrier. A prefactor is one saddle's rate divided by exp(−barrier/kT), so it includes the zero-point energy, which the barrier leaves out. Every method's rate has r²SCAN's prefactor, in which any other mode within 15 cm⁻¹ of zero counts as 15. The modes are the whole cell's, at the lower cutoff. Structures and charges are r²SCAN's. In, Ga and Zn count as bonded to O within 2.65, 2.35 and 2.5 Å, and to H within 2.45, 2.2 and 2.25. A bond to O is broken or made if it passes that by 0.15 Å on both sides. Coordinates are in Å from the O, the vacant site, the H or the middle of two H.", "film's_making": "The film is modelled by 7 cubic, periodic and stoichiometric cells of 174 atoms, with no surface and no hydrogen of their own. A learned potential cooled each from a melt, at 10 K/ps from 1,900 to 700 K, at no pressure. 1 more of this film's cells was dropped for beginning to crystallise. r²SCAN relaxed the cells to zero pressure, though a cube keeps a shear stress of about 1 GPa, and aged them: it put a vacancy (neutral, and +2) or a proton at each O, or a hydride beside each metal atom, relaxed, undid that and relaxed again, and kept any form that was over 0.04 eV lower with no O–O or metal–metal bond. A wider search can still find lower ones. A sputtered or ALD film isn't made so, and its structure may differ.", "known_errors": "At 34 sites r²SCAN's search was repeated with twice the effort and another seed. Of their 50 lowest barriers, 37 stayed within 0.05 eV. The rest moved by a median of 24%, and three several-fold, mostly as the defect began in another form. At the full cutoff and with opposite finite differences, 12 hops' r²SCAN prefactors moved by 0.08 of a decade (root mean square; 20%), but the harmonic approximation itself wasn't tested. Converged again in cells eight times as large, in r²SCAN at the lower cutoff, 61 barriers moved by 0.10 eV (root mean square; 12% of their mean), and most where the defect rearranges the film widely. Nine more had saddles whose filled level lay over r²SCAN's conduction edge or within 0.3 eV of it, and at least four of those ionised. Even with their electrons kept at the defect, the nine fell by 25% on average (17% in HSE06 at those structures), and two by over 75%. At the same structures, 31 r²SCAN barriers differed in VASP by 0.05 eV (root mean square; 6%). Against the RPA at the same structures, 36 barriers of defects with H were on average 12% lower in r²SCAN, and 7 to 8% in HSE06 and DD-PBE0, while HISS's scattered by 12%. For 24 of bare vacancies, the root mean square difference was 5% in HSE06 and DD-PBE0, 10% in r²SCAN and 14% in HISS.", "lab_check": "We found no measured barrier or rate that is known to be this defect's, so these values are unchecked. Models of films' anneals and transistors' drift that were built on like calculations have missed their tests against measurements.", "cell": {"atoms": "In48 Ga12 Zn12 O102", "side_Å": 13.24, "film's_density_g/cm³": 6.37}, "site": "cell 7, site 164 (In2GaZn), an O that was chosen at random, apart from its cell's others, but its defect then led to a lower form of the cell, in which it needn't be a typical one", "charges": [{"charge": "+1", "start": {"vacant_O_site_in_the_perfect_film": {"Bader_charge_e": -1.3, "electron's_potential_energy_over_the_mean_at_O_eV": -0.35}, "hydrogen_is": "H on metal", "hydrogen": [{"nearest_O_Å": 2.532, "Bader_charge_e": -0.48}]}, "search": "36 relaxations at neighbouring places, 33 NEBs and 37 saddles", "ionising": "It can give electrons to the conduction band, as it becomes a hydroxyl. In r²SCAN the lowest such way found has its top 1.18 eV over the start. That is only an upper bound, and has no rate, since the band lies well over its true edge at this k-point.", "hops": [{"hop": "H moves among the metals", "saddles_on_the_way": 2, "at_the_highest": "a rearrangement on the way", "H_moves_Å": [2.01], "film's_change": {"furthest_move": "O by 2.42 Å", "move_over_0.5_Å": "3 O and 1 Ga", "bonds_broken": "2 In–O and 1 Zn–O", "bonds_made": "3 In–O"}, "saddle": {"its_unstable_mode_moves_most": "O", "hydrogen": [{"nearest_O_Å": 2.709, "its_metals": "Ga at 1.65 Å (3 O), Zn at 1.76 Å (3 O)", "Bader_charge_e": -0.47}], "moving_O's_metals": "Ga at 1.77 Å (3 O), In at 2.06 Å (6 O)", "atoms_within_3.5_Å_of_the_moving_O_xyz": "O 0.00 0.00 0.00; Ga -0.71 0.88 -1.37; In 1.10 0.53 1.66; Zn 1.29 -1.17 -2.10; H -2.26 1.33 -1.06; O -0.42 -0.27 -2.81; O 0.78 -2.64 -1.05; O 0.30 -1.13 2.83; O 2.66 1.53 0.56; O -0.47 1.95 2.40; In -1.06 -2.95 -0.23; O 0.05 2.41 -2.16; O -2.35 -1.95 1.38; O 2.23 0.59 -2.57", "imaginary_wavenumber_cm⁻¹": 55}, "end": {"hydrogen_is": "H on metal", "hydrogen": [{"nearest_O_Å": 2.603, "its_metals": "Ga at 1.62 Å (3 O), Zn at 1.79 Å (3 O)", "Bader_charge_e": -0.45}]}, "end_over_the_start_eV": {"r²SCAN": 0.23, "HSE06": 0.18, "DD-PBE0": 0.17, "HISS": 0.06}, "barrier's_range_across_methods": {"eV": 0.11, "percent_of_their_mean": 22}, "zero-point_change_eV": -0.01, "rates": {"100 °C": {"prefactor_THz": 5.2, "log10_of_the_rate_per_second": {"r²SCAN": 7.3, "HSE06": 6.3, "DD-PBE0": 6.2, "HISS": 5.8, "HSE06, relaxed": 5.9}, "range_in_decades": 1.4, "H's_rate_over_D's": 0.9}, "250 °C": {"prefactor_THz": 5.5, "log10_of_the_rate_per_second": {"r²SCAN": 8.9, "HSE06": 8.1, "DD-PBE0": 8.1, "HISS": 7.8, "HSE06, relaxed": 7.9}, "range_in_decades": 1.0, "H's_rate_over_D's": 1.0}, "400 °C": {"prefactor_THz": 5.7, "log10_of_the_rate_per_second": {"r²SCAN": 9.7, "HSE06": 9.2, "DD-PBE0": 9.1, "HISS": 8.9, "HSE06, relaxed": 9.0}, "range_in_decades": 0.8, "H's_rate_over_D's": 1.0}}, "notes": ["At the end, relaxing in HSE06 led to another structure, with a move of 0.6 Å, so that has no value."]}, {"hop": "the O about the H rearrange", "saddles_on_the_way": 2, "H_moves_Å": [1.27], "film's_change": {"furthest_move": "O by 2.17 Å", "move_over_0.5_Å": "5 O and 2 Ga", "bonds_broken": "5 In–O and 1 Ga–O", "bonds_made": "4 In–O and 1 Ga–O"}, "saddle": {"its_unstable_mode_moves_most": "O", "hydrogen": [{"nearest_O_Å": 2.663, "its_metals": "In at 1.80 Å (3 O), Ga at 1.85 Å (3 O)", "Bader_charge_e": -0.43}], "moving_O's_metals": "Ga at 1.78 Å (3 O), In at 2.07 Å (6 O)", "imaginary_wavenumber_cm⁻¹": 129}, "end": {"hydrogen_is": "H on metal", "hydrogen": [{"nearest_O_Å": 2.657, "its_metals": "Ga at 1.82 Å (3 O), In at 1.85 Å (3 O)", "Bader_charge_e": -0.45}]}, "end_over_the_start_eV": {"r²SCAN": 0.14, "HSE06": 0.08, "DD-PBE0": 0.07, "HISS": -0.03}, "barrier's_range_across_methods": {"eV": 0.12, "percent_of_their_mean": 23}, "zero-point_change_eV": 0.01, "rates": {"100 °C": {"prefactor_THz": 3.0, "log10_of_the_rate_per_second": {"r²SCAN": 4.9, "HSE06": 5.8, "DD-PBE0": 5.8, "HISS": 6.4, "HSE06, relaxed": 5.5}, "range_in_decades": 1.6, "H's_rate_over_D's": 1.0}, "250 °C": {"prefactor_THz": 3.4, "log10_of_the_rate_per_second": {"r²SCAN": 7.1, "HSE06": 7.8, "DD-PBE0": 7.8, "HISS": 8.2, "HSE06, relaxed": 7.6}, "range_in_decades": 1.1, "H's_rate_over_D's": 1.0}, "400 °C": {"prefactor_THz": 3.6, "log10_of_the_rate_per_second": {"r²SCAN": 8.3, "HSE06": 8.9, "DD-PBE0": 8.9, "HISS": 9.2, "HSE06, relaxed": 8.7}, "range_in_decades": 0.9, "H's_rate_over_D's": 1.0}}, "notes": ["At the end, relaxing in HSE06 led to another structure, with a move of 0.6 Å, so that has no value."]}, {"hop": "from H on metal to a hydroxyl", "saddles_on_the_way": 2, "H_moves_Å": [3.24], "film's_change": {"furthest_move": "O by 1.64 Å", "move_over_0.5_Å": "1 O, 1 In and 1 Zn", "bonds_broken": "2 In–O and 1 Zn–O", "bonds_made": "3 In–O"}, "saddle": {"its_unstable_mode_moves_most": "H", "hydrogen": [{"nearest_O_Å": 1.383, "next_O_Å": 2.49, "between_those_O_Å": 3.28, "nearest_O's_metals": "Ga at 1.92 Å (4 O), In at 2.20 Å (5 O), In at 2.32 Å (6 O)", "its_metals": "Ga at 1.89 Å (3 O), Zn at 2.11 Å (3 O), In at 2.32 Å (5 O)", "Bader_charge_e": 0.01}], "atoms_within_3.5_Å_of_the_moving_H_xyz": "H 0.00 0.00 0.00; O -1.03 -0.81 0.44; Ga 1.82 0.34 -0.41; Zn 0.19 1.99 0.68; In -1.97 0.38 -1.16; O 2.09 -0.32 1.31; In 0.11 -0.54 2.44; O -0.69 -0.55 -2.49; O -1.75 2.16 0.09; O -0.62 1.46 2.44; Ga -1.32 -2.63 -0.11; Zn 0.83 -1.83 -2.30; O 2.41 -0.83 -1.74; O 0.33 -3.00 -0.79; O 0.58 -2.60 2.24", "imaginary_wavenumber_cm⁻¹": 1329}, "end": {"hydrogen_is": "a hydroxyl", "hydrogen": [{"nearest_O_Å": 0.971, "next_O_Å": 2.35, "between_those_O_Å": 2.75, "nearest_O's_metals": "Ga at 1.91 Å (4 O), In at 2.19 Å (5 O)", "Bader_charge_e": 0.54}], "trapped_electrons": {"of_the_highest_filled_level": "Ga with 3 O has 18% (and gains 0.64 e), Zn with 3 O has 17% (and gains 0.47 e)", "closest_of_those_metals": "Ga–Zn at 2.45 Å, against 3.02 in the perfect film"}}, "end_over_the_start_eV": {"r²SCAN": 0.37, "HSE06": 0.55, "DD-PBE0": 0.56, "HISS": 0.88, "HSE06, relaxed": 0.55}, "barrier's_range_across_methods": {"eV": 0.52, "percent_of_their_mean": 30}, "zero-point_change_eV": -0.1, "rates": {"100 °C": {"prefactor_THz": 1200.0, "log10_of_the_rate_per_second": {"r²SCAN": -5.2, "HSE06": -7.6, "DD-PBE0": -7.9, "HISS": -12.3, "HSE06, relaxed": -7.8}, "range_in_decades": 7.1, "H's_rate_over_D's": 4.2}, "250 °C": {"prefactor_THz": 310.0, "log10_of_the_rate_per_second": {"r²SCAN": 0.0, "DD-PBE0": -1.9, "HISS": -5.0, "HSE06, relaxed": -1.8}, "range_in_decades": 5.0, "H's_rate_over_D's": 2.2}, "400 °C": {"prefactor_THz": 200.0, "log10_of_the_rate_per_second": {"r²SCAN": 3.0, "HISS": -0.9, "HSE06, relaxed": 1.6}, "range_in_decades": 3.9, "H's_rate_over_D's": 1.8}}}]}], "note_on_the_runs": "A run of rough relaxations has up to four, with the time of all and the steps of the longest.", "run_times": ["rough r²SCAN relaxations of a search, in our DFT code, 9 runs (174 atoms): 360 to 707 s each on 8 vCPUs (AMD EPYC).", "rough r²SCAN bands, with their saddles and descents, in our DFT code, 33 runs (174 atoms): 201 to 2,150 s each on 8 vCPUs (AMD EPYC, Intel Xeon).", "r²SCAN saddle search and single point, in our DFT code, 4 runs (174 atoms): 329 to 411 s each on 8 vCPUs (AMD EPYC).", "single points in HSE06, DD-PBE0, HISS, with the search for lower states, in our DFT code, 6 runs (174 atoms): 42 to 68 s each on one H200.", "HSE06 saddle search and single point, in our DFT code, 3 runs (174 atoms): 34 to 41 s each on one H200.", "r²SCAN relaxation and single point, in our DFT code, 3 runs (174 atoms): 265 to 322 s each on 8 vCPUs (AMD EPYC).", "HSE06 relaxation and single point, in our DFT code, 3 runs (174 atoms): 25 to 31 s each on one H200.", "the whole cell's rough r²SCAN force constants, by finite differences, in our DFT code, 4 runs (174 atoms): 180 to 219 s each on one H200."]}